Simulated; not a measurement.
{"formula": "Ba3Y2MoO9", "space_group": "P-3m1", "property": "effective masses", "method": {"name": "r²SCAN without spin–orbit coupling or phonons, as the bare bands' conductivity masses, averaged over each edge's carriers at 300 K", "program": "The DFT code and BoltzTraP2 26.3.1", "known_error": "In our tests against HSE06 with spin–orbit coupling, r²SCAN's mean masses were 8% off for the electrons of 12 semiconductors and 13% off for the holes of nine, which were mostly too light."}, "notes": ["A carrier's mass is the harmonic mean over directions.", "The distance to the next band is the least at one k-point, among the states within 0.1 eV of the edge.", "The remaining notes are on the crystal's structure and ground state.", "The gap in r²SCAN is typically 20 to 30% too narrow, by our tests."], "caution": "Some of these results are doubtful; see the notes after them.", "structure": {"cell": {"a": 6.036, "c": 7.364}, "sites": [["Ba", "1a", 0, 0, 0], ["Ba", "2d", "1/3", "2/3", 0.3155], ["Y", "2d", "1/3", "2/3", 0.8288], ["Mo", "1b", 0, 0, 0.5], ["O", "3e", 0.5, 0, 0], ["O", "6i", 0.1512, 0.8488, 0.6493]], "relaxed_in": "r²SCAN", "starting_structure": "a guess, made by putting other elements into another crystal's structure, and relaxing or resizing it with learned potentials"}, "values": {"electron_mass_mₑ": 1.4, "electron_masses_by_direction_mₑ": {"in the ab plane": 1.2, "along c": 2.2}, "electron_density_of_states_mass_mₑ": 4.7, "effective_density_of_conduction_states_at_300_K_per_cm3": 2.5e+20, "conduction_bottom_at": "L", "distance_to_the_next_conduction_band_eV": 0.07, "hole_mass_mₑ": 2.1, "hole_masses_by_direction_mₑ": {"in the ab plane": 1.6, "along c": 7.4}, "hole_density_of_states_mass_mₑ": 2.4, "effective_density_of_valence_states_at_300_K_per_cm3": 9.5e+19, "valence_top_at": "A", "distance_to_the_next_valence_band_eV": 0.02}, "ground_state": {"method": "r²SCAN", "program": "dft", "energy_above_hull_meV_per_atom": 9, "magnetic_order": "none"}, "notes_on_the_results": {"notes": ["HSE06 puts the conduction bottom at Γ, so the electrons' masses may differ from these.", "The remaining notes are on the crystal's structure and ground state.", "The crystal lies 9 meV per atom above another structure of this formula, one built by analogy with a form of Ba₃Er₂MoO₉, in space group C2/c."]}, "run_times": {"this_property": ["r²SCAN single point with band energies, 3 runs (15 atoms, 36 k-points): from 8 s (bands at 38 k-points) to 8 s (bands at 1 k-point) on 4 vCPUs (AMD EPYC), summing to 24 s.", "r²SCAN single point with band energies, 4 runs (15 atoms, 36 k-points): from 9 s (bands at 255 k-points) to 21 s (bands at 320 k-points) on 16 vCPUs (AMD EPYC), summing to 65 s.", "BoltzTraP2, band interpolation and Boltzmann transport (15 atoms, 7 bands, 496 irreducible k-points): 24 s on 4 vCPUs (Intel Xeon).", "Together these used 21 vCPU-minutes."]}}